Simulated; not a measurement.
{"material": "Pnna GeAsSe(001) on Fm-3m HfO₂(110)", "family": "junctions of semiconductors and insulators", "design": {"substrate": "HfO2 Fm-3m", "film": "GeAsSe", "fit": 1}, "method": "One abrupt interface between two stoichiometric slabs in vacuum, at 0 K, with the film strained to the substrate. Indices are on the axes of each space group's standard setting. Each crystal was relaxed beforehand in r²SCAN+rVV10 in VASP. The learned potential PET-MAD ranked its faces and endings, and with D3 chose the arrangement, and but for magnetic metals and some other magnets set the film's thinning and inner displacements and each slab's far face, which DFT holds as they are. r²SCAN+rVV10 in our DFT code (PAW, 480 eV, dipole correction) relaxed up to 6 Å on each side of the interface, and the same atoms of each slab alone, for up to three pairs of endings. The values are those of the pair with the highest work of separation less the cost of its two cuts, which is the potential's less what the bare slabs gain in DFT. Band edges are those of the unstrained bulk crystals in HSE06, plus any spin–orbit shift from r²SCAN in VASP, lined up by the atoms' potentials in each slab's middle, and followed to the interface along any field there.", "check_against_measurements": {"summary": "The valence offsets were compared with published measurements on 103 pairs, whatever face was measured, and the conduction offsets on 40, many of them derived from measured gaps. They were 0.91 and 0.93 eV off (root mean square). Half of the valence offsets were within 0.38 eV, but 19 missed by over 1 eV, and the worst by 3.9 eV. Sorted afterwards, those with a face that is said to be made neutral by a partly filled plane, or with a warning of a field, did no better than predicting no change, and those with a gap of over 6 eV were about 1.2 eV off. The work and the dipole are unchecked. About a fifth of the library was added after this comparison: most of its magnets, ordered alloys and semimetals, every crystal of over 24 atoms, and those with Pr, Nd or a noble gas.", "properties": {"valence offset": {"bar": "missed, with a mean error in a change of 0.92 eV, against a bar of 0.35 and 1.76 for predicting no change", "least_change_taken_as_resolved": "0.95 eV"}, "conduction offset": {"bar": "missed, with a mean error in a change of 0.70 eV, against a bar of 0.35 and 1.42 for predicting no change", "least_change_taken_as_resolved": "0.95 eV"}}}, "known_limit": "Our DFT code often warns that a k-mesh, which is shifted off Γ, lacks the crystal's symmetry. For 107 bulk crystals with that warning, the HSE06 gaps were within 0.1 eV of VASP's. Its effect on the slabs is untested.", "warnings": ["Nothing tests how far the two crystals would react in time, or whether this interface could be grown. Other faces, endings or oxygen contents can give very different values."], "substrate": {"formula": "HfO2", "space_group": "Fm-3m", "lattice_lengths_A": [5.038, 5.038, 5.038], "face": "(110)", "cells_in_the_ending": 1, "outer_planes_before_relaxing": "HfO₂, HfO₂ at 1.8 Å", "on_the_relaxed_bare_face": "each element's outermost atom lies at a depth of 0.0 Å for O and 0.3 Å for Hf", "hse06_gap_eV": 5.43, "r2scan_rvv10_gap_without_spin_orbit_coupling_eV": 4.29, "spin_orbit_coupling_included": true, "bare_ionisation_energy_eV": 6.61, "bare_electron_affinity_eV": 1.18}, "film": {"formula": "GeAsSe", "space_group": "Pnna", "lattice_lengths_A": [5.091, 10.189, 11.843], "face": "(001)", "cells_in_the_ending": 1, "outer_planes_before_relaxing": "As₂Se₂, Ge₃ at 1.6 Å, Ge at 1.8 Å", "on_the_relaxed_bare_face": "each element's outermost atom lies at a depth of 0.0 Å for Se, 0.3 Å for As and 1.4 Å for Ge", "note": "The lattice lengths are the unstrained crystal's, and the bare levels the strained film's.", "hse06_gap_eV": 2.28, "r2scan_rvv10_gap_without_spin_orbit_coupling_eV": 1.83, "spin_orbit_coupling_included": true, "bare_ionisation_energy_eV": 6.1, "bare_electron_affinity_eV": 3.82}, "fit": "1 cell of GeAsSe(001) on 3 of HfO₂(110), with [100] along [001], in 53.8 Å² and 147 atoms; the film is strained by +4.9% and −1.1% in the plane and −1.4% along its normal", "values": {"valence_offset_eV": 0.23, "conduction_offset_eV": -2.93, "work_of_separation_J_per_m2": 0.47, "shortest_distance_across_A": 2.98, "interface_dipole_eV": -0.29, "alignment": "straddling (type I), with the lower conduction edge in GeAsSe and the higher valence edge in GeAsSe"}, "standard_errors": {}, "definitions": {"valence_offset_eV": "The film's valence edge less the substrate's.", "conduction_offset_eV": "The film's conduction edge less the substrate's.", "work_of_separation_J_per_m2": "The energy to part the interface into two relaxed slabs, with the film still strained.", "shortest_distance_across_A": "The shortest distance between an atom of the substrate and one of the film.", "interface_dipole_eV": "How far joining raises the film's levels against the substrate's, from where a common vacuum level puts them."}, "search": ["the learned potential PET-MAD, with D3's dispersion, relaxed 32 placings, and has a work of separation of 0.50 J/m² for this one", "HfO₂ ends, before relaxing and in one cell of its face, in HfO₂, HfO₂ at 1.8 Å", "GeAsSe ends, before relaxing and in one cell of its face, in As₂Se₂, Ge₃ at 1.6 Å, Ge at 1.8 Å"], "other_endings": [], "bonding": "shortest distance across 2.98 Å (As–O, the film's atom first); contacts within 1.17 times their covalent radii and 0.7 Å of both atoms' shortest: Se–Hf 1.9 per nm² at 3.00 Å, As–Hf 1.9 per nm² at 3.13 Å", "structure": {"cell_A": [[0.0, 5.038, 0.0], [-10.687, 0.0, 0.0], [0.0, 0.0, 56.0]], "symbols": "Hf O O Hf O O Hf O O Hf O O Hf O O Hf O O Hf O O Hf O O Hf O O Hf O O Hf O O Hf O O Hf O O Hf O O Hf O O Hf O O Hf O O Hf O O Hf O O Hf O O Hf O O Hf O O Hf O O Hf O O Hf O O Hf O O Hf O O Hf O O Hf O O Hf O O Hf O O Hf O O Hf O O Se Se As As Ge Ge Ge Ge As As Se Se Se Se As As Ge Ge Ge Ge As As Se Se Se Se As As Ge Ge Ge Ge As As Se Se Se Se As As Ge Ge Ge Ge As As Se Se", "substrate_atoms": 99, "positions_from_the_learned_potential_A": [[-3.56, 5.03, 7.53], [-5.34, 1.21, 7.27], [-5.34, 3.82, 7.27], [-5.34, 2.52, 8.93], [-3.56, 3.76, 9.1], [-7.12, 1.26, 9.1], [-7.13, 0.0, 10.95], [-5.34, 1.26, 10.88], [-5.34, 3.78, 10.88], [-5.34, 2.52, 12.66], [-7.12, 3.78, 12.66], [-3.56, 1.26, 12.66], [-7.12, 0.0, 14.44], [-5.34, 1.26, 14.44], [-5.34, 3.78, 14.44], [-5.34, 2.52, 16.23], [-7.12, 3.78, 16.23], [-7.12, 1.26, 16.23], [-7.12, 0.0, 18.01], [-5.34, 1.26, 18.01], [-5.34, 3.78, 18.01], [-5.34, 2.52, 19.79], [-7.12, 3.78, 19.79], [-7.12, 1.26, 19.79], [-7.12, 5.01, 21.5], [-5.34, 0.98, 21.51], [-5.35, 3.51, 21.64], [-5.34, 2.76, 23.66], [-7.12, 4.1, 23.42], [-7.11, 1.6, 23.43], [-7.14, 0.27, 25.02], [-5.36, 1.39, 25.29], [-5.31, 4.01, 25.25], [-10.69, 5.03, 7.53], [-1.78, 1.21, 7.27], [-1.78, 3.82, 7.27], [-1.78, 2.52, 8.93], [-10.69, 3.76, 9.1], [-3.56, 1.26, 9.1], [-3.56, 0.0, 10.95], [-1.78, 1.26, 10.88], [-1.78, 3.78, 10.88], [-1.78, 2.52, 12.66], [-3.56, 3.78, 12.66], [-0.0, 1.26, 12.66], [-3.56, 0.0, 14.44], [-1.78, 1.26, 14.44], [-1.78, 3.78, 14.44], [-1.78, 2.52, 16.23], [-3.56, 3.78, 16.23], [-3.56, 1.26, 16.23], [-3.56, 0.0, 18.01], [-1.78, 1.26, 18.01], [-1.78, 3.78, 18.01], [-1.78, 2.52, 19.79], [-3.56, 3.78, 19.79], [-3.56, 1.26, 19.79], [-3.57, 5.0, 21.49], [-1.79, 0.99, 21.52], [-1.78, 3.51, 21.62], [-1.79, 2.75, 23.62], [-3.57, 4.1, 23.4], [-3.56, 1.6, 23.46], [-3.55, 0.26, 25.02], [-1.75, 1.42, 25.28], [-1.79, 4.03, 25.2], [-7.12, 5.03, 7.53], [-8.91, 1.21, 7.27], [-8.91, 3.82, 7.27], [-8.9, 2.52, 8.93], [-7.12, 3.76, 9.1], [-10.69, 1.26, 9.1], [-0.0, 0.0, 10.95], [-8.91, 1.26, 10.88], [-8.91, 3.78, 10.88], [-8.91, 2.52, 12.66], [0.0, 3.78, 12.66], [-7.12, 1.26, 12.66], [0.0, 0.0, 14.44], [-8.91, 1.26, 14.44], [-8.91, 3.78, 14.44], [-8.91, 2.52, 16.23], [0.0, 3.78, 16.23], [0.0, 1.26, 16.23], [0.0, 0.0, 18.01], [-8.91, 1.26, 18.01], [-8.91, 3.78, 18.01], [-8.91, 2.52, 19.79], [0.0, 3.78, 19.79], [0.0, 1.26, 19.79], [-0.01, 5.01, 21.49], [-8.9, 0.99, 21.52], [-8.9, 3.51, 21.63], [-8.9, 2.75, 23.62], [-0.0, 4.09, 23.39], [-0.0, 1.59, 23.4], [-10.68, 0.27, 24.97], [-8.91, 1.39, 25.25], [-8.94, 4.0, 25.21], [-7.65, 2.29, 48.73], [-0.25, 0.51, 48.73], [-3.06, 3.08, 48.41], [-4.84, 4.77, 48.41], [-9.29, 1.4, 47.28], [-1.28, 4.19, 47.05], [-6.62, 3.66, 47.05], [-3.95, 1.4, 46.81], [-10.19, 3.08, 45.69], [-8.39, 4.77, 45.69], [-5.63, 2.26, 45.38], [-2.26, 0.55, 45.38], [-2.3, 3.06, 42.82], [-5.59, 4.78, 42.82], [-8.38, 2.25, 42.59], [-10.2, 0.56, 42.58], [-3.94, 3.92, 41.35], [-6.62, 1.15, 41.19], [-1.29, 1.64, 41.18], [-9.29, 3.92, 40.99], [-4.87, 2.25, 39.77], [-3.04, 0.56, 39.76], [-0.25, 3.04, 39.54], [-7.65, 4.8, 39.54], [-7.65, 2.3, 36.98], [-0.25, 0.52, 36.98], [-3.05, 3.08, 36.74], [-4.86, 4.78, 36.74], [-9.29, 1.41, 35.53], [-1.29, 4.17, 35.33], [-6.62, 3.68, 35.33], [-3.95, 1.4, 35.15], [-10.2, 3.09, 33.93], [-8.39, 4.77, 33.94], [-5.6, 2.27, 33.69], [-2.3, 0.54, 33.69], [-2.15, 3.08, 31.03], [-5.51, 4.86, 31.25], [-8.42, 2.22, 30.83], [-10.21, 0.52, 30.7], [-3.93, 3.95, 29.74], [-6.53, 1.19, 29.58], [-1.24, 1.69, 29.3], [-9.23, 3.86, 29.17], [-4.89, 2.36, 28.11], [-3.16, 0.61, 28.12], [-0.11, 2.98, 27.63], [-7.33, 4.66, 27.94]], "relaxed_positions_A": [[-3.56, 5.03, 7.53], [-5.34, 1.21, 7.27], [-5.34, 3.82, 7.27], [-5.34, 2.52, 8.93], [-3.56, 3.76, 9.1], [-7.12, 1.26, 9.1], [-7.13, 0.0, 10.95], [-5.34, 1.26, 10.88], [-5.34, 3.78, 10.88], [-5.34, 2.52, 12.66], [-7.12, 3.78, 12.66], [-3.56, 1.26, 12.66], [-7.12, 0.0, 14.44], [-5.34, 1.26, 14.44], [-5.34, 3.78, 14.44], [-5.34, 2.52, 16.23], [-7.12, 3.78, 16.23], [-7.12, 1.26, 16.23], [-7.12, 0.0, 18.01], [-5.34, 1.26, 18.01], [-5.34, 3.78, 18.01], [-5.34, 2.52, 19.79], [-7.12, 3.78, 19.79], [-7.12, 1.26, 19.79], [-7.12, 5.0, 21.5], [-5.34, 0.98, 21.52], [-5.35, 3.51, 21.64], [-5.34, 2.76, 23.66], [-7.13, 4.09, 23.43], [-7.12, 1.59, 23.42], [-7.14, 0.28, 25.0], [-5.37, 1.4, 25.29], [-5.31, 4.02, 25.25], [-10.69, 5.03, 7.53], [-1.78, 1.21, 7.27], [-1.78, 3.82, 7.27], [-1.78, 2.52, 8.93], [-10.69, 3.76, 9.1], [-3.56, 1.26, 9.1], [-3.56, 0.0, 10.95], [-1.78, 1.26, 10.88], [-1.78, 3.78, 10.88], [-1.78, 2.52, 12.66], [-3.56, 3.78, 12.66], [0.0, 1.26, 12.66], [-3.56, 0.0, 14.44], [-1.78, 1.26, 14.44], [-1.78, 3.78, 14.44], [-1.78, 2.52, 16.23], [-3.56, 3.78, 16.23], [-3.56, 1.26, 16.23], [-3.56, 0.0, 18.01], [-1.78, 1.26, 18.01], [-1.78, 3.78, 18.01], [-1.78, 2.52, 19.79], [-3.56, 3.78, 19.79], [-3.56, 1.26, 19.79], [-3.57, 5.0, 21.49], [-1.79, 0.99, 21.53], [-1.78, 3.52, 21.62], [-1.79, 2.75, 23.62], [-3.57, 4.09, 23.4], [-3.57, 1.59, 23.45], [-3.55, 0.26, 25.0], [-1.75, 1.43, 25.28], [-1.79, 4.04, 25.2], [-7.12, 5.03, 7.53], [-8.91, 1.21, 7.27], [-8.91, 3.82, 7.27], [-8.9, 2.52, 8.93], [-7.12, 3.76, 9.1], [-10.69, 1.26, 9.1], [-0.0, 0.0, 10.95], [-8.91, 1.26, 10.88], [-8.91, 3.78, 10.88], [-8.91, 2.52, 12.66], [0.0, 3.78, 12.66], [-7.12, 1.26, 12.66], [0.0, 0.0, 14.44], [-8.91, 1.26, 14.44], [-8.91, 3.78, 14.44], [-8.91, 2.52, 16.23], [0.0, 3.78, 16.23], [0.0, 1.26, 16.23], [0.0, 0.0, 18.01], [-8.91, 1.26, 18.01], [-8.91, 3.78, 18.01], [-8.91, 2.52, 19.79], [0.0, 3.78, 19.79], [0.0, 1.26, 19.79], [0.0, 5.01, 21.49], [-8.9, 0.99, 21.53], [-8.9, 3.52, 21.63], [-8.9, 2.75, 23.62], [-0.0, 4.08, 23.39], [-0.0, 1.59, 23.39], [-10.69, 0.28, 24.96], [-8.91, 1.4, 25.24], [-8.94, 4.01, 25.23], [-7.64, 2.31, 48.72], [-0.24, 0.53, 48.72], [-3.05, 3.09, 48.4], [-4.83, 4.79, 48.4], [-9.28, 1.42, 47.27], [-1.27, 4.2, 47.05], [-6.61, 3.67, 47.04], [-3.94, 1.42, 46.8], [-10.19, 3.1, 45.68], [-8.38, 4.78, 45.68], [-5.62, 2.27, 45.37], [-2.25, 0.57, 45.37], [-2.29, 3.08, 42.81], [-5.58, 4.79, 42.81], [-8.38, 2.26, 42.58], [-10.19, 0.58, 42.57], [-3.93, 3.94, 41.35], [-6.61, 1.17, 41.18], [-1.28, 1.66, 41.17], [-9.28, 3.94, 40.98], [-4.86, 2.27, 39.77], [-3.04, 0.58, 39.76], [-0.24, 3.06, 39.53], [-7.64, 4.82, 39.53], [-7.64, 2.32, 36.98], [-0.24, 0.53, 36.97], [-3.04, 3.1, 36.73], [-4.85, 4.79, 36.74], [-9.29, 1.43, 35.52], [-1.28, 4.18, 35.33], [-6.61, 3.7, 35.32], [-3.94, 1.42, 35.14], [-10.19, 3.1, 33.92], [-8.38, 4.79, 33.93], [-5.59, 2.29, 33.68], [-2.3, 0.56, 33.69], [-2.14, 3.1, 31.01], [-5.51, 4.87, 31.22], [-8.41, 2.22, 30.8], [-10.2, 0.52, 30.69], [-3.93, 3.95, 29.71], [-6.52, 1.2, 29.55], [-1.24, 1.7, 29.29], [-9.24, 3.86, 29.13], [-4.88, 2.36, 28.07], [-3.14, 0.61, 28.09], [-0.12, 2.98, 27.6], [-7.34, 4.66, 27.92]], "largest_force_eV_per_A": 0.071}, "run_times": ["structure search with the learned potential PET-MAD and D3 (147 atoms): 527 s on 16 vCPUs (AMD EPYC).", "r²SCAN+rVV10 potentials and edges of a bulk crystal in our DFT code, 2 runs (3 to 24 atoms): 7 to 32 s each on 16 vCPUs (Intel Xeon).", "HSE06 band edges of a bulk crystal in our DFT code (3 atoms): 8 s on 16 vCPUs (Intel Xeon).", "HSE06 band edges of a bulk crystal in our DFT code (24 atoms): 33 s on 60 vCPUs (Intel Xeon).", "r²SCAN+rVV10 relaxation of a slab in our DFT code, 3 runs (48 to 147 atoms): 59 to 880 s each on 16 vCPUs (AMD EPYC, Intel Xeon).", "r²SCAN+rVV10 single point of a slab in our DFT code, 3 runs (48 to 147 atoms): 24 to 301 s each on 16 vCPUs (AMD EPYC, Intel Xeon)."]}